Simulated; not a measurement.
{"formula": "La2Ni3Si6", "space_group": "Cmmm", "property": "Bader charges", "method": {"name": "r²SCAN, with Bader's analysis of the density", "program": "our DFT code", "known_error": "In our tests on over 100 crystals, our DFT code's and VASP's mean charges of an element differed by 0.01 e in the median, and by about 0.3 e at most, in perchlorates, where our DFT code's match a calculation with all the electrons."}, "notes": ["Sites are numbered by element in the order of the structure's list, and are given only where an element's atoms differ by 0.05 e or more.", "A Bader charge is not an oxidation state: in a salt it's usually smaller, and in an alloy it also counts how the atoms share the space.", "Our own script averages the atoms' charges, and gives any maximum of the density on a bond between two like atoms of a non-metal or metalloid to those atoms.", "Electrons between the atoms, as in an electride, count as an atom's unless the density has a maximum there."], "structure": {"cell": {"a": 4.058, "b": 21.705, "c": 4.129}, "sites": [["La", "4i", 0, 0.1661, 0], ["Ni", "2a", 0, 0, 0], ["Ni", "4j", 0, 0.39, 0.5], ["Si", "4i", 0, 0.4427, 0], ["Si", "4j", 0, 0.0572, 0.5], ["Si", "4j", 0, 0.2815, 0.5]], "relaxed_in": "r²SCAN", "starting_structure": "a guess, made by putting other elements into another crystal's structure, and relaxing or resizing it with learned potentials"}, "values": {"mean_charges_e": {"La": 1.46, "Ni": -0.72, "Si": -0.13}, "charges_of_unlike_sites_e": {"Ni1": -0.68, "Ni2": -0.74, "Si1": 0.17, "Si2": 0.18, "Si3": -0.73}, "mean_basin_volumes_Å3": {"La": 20.2, "Ni": 14.1, "Si": 16.5}}, "ground_state": {"method": "r²SCAN", "program": "our DFT code", "energy_above_hull_meV_per_atom": 0, "magnetic_order": "none"}, "run_times": {"this_property": ["Our DFT code, r²SCAN single point with Bader charges (11 atoms, 560 k-points): 15 s on 16 vCPUs (AMD EPYC)."]}}